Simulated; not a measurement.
{"material": "amorphous Si₆₈Al₂₂Sc₁₀ oxide", "family": "silicate, aluminate and oxynitride glasses", "design": {"Al": 22, "Mg": 0, "Sr": 0, "La": 0, "Y": 0, "Sc": 10, "Ta": 0, "Ti": 0, "nitrogen": 0}, "nominal_atomic_percent": {"Si": 23.94, "Al": 7.75, "Sc": 3.52, "O": 64.79}, "method": "One small cell of this glass, which a learned potential quenched from the melt. r²SCAN in the DFT code relaxed the atoms without spin, in a cell whose volume the potential had set, and HSE06 was run on the result. A gap lies between a cell's highest filled and lowest empty levels at Γ, so tail and defect states count. The formation energy is from the elements' crystals and O₂ and N₂ molecules, with no correction. The quench is many orders of magnitude faster than any real melt's, and the glass has no hydrogen or pores, so a deposited film may be denser or lighter. This composition may crystallise or unmix when it is really melted.", "check_against_measurements": "None of these values has been checked against measurements.", "atoms_in_the_cell": {"Al": 6, "O": 53, "Sc": 4, "Si": 19}, "shows_crystalline_order": false, "formation_energy_ev_per_atom": -3.027, "r2scan_gap_ev": 4.765, "hse06_gap_ev": 6.058, "relaxation": {"converged": true, "steps": 6, "energy_change_ev": -0.088, "largest_force_left_ev_per_angstrom": 0.023}, "structure_from_the_learned_potential": {"cubic_cell_side_angstrom": 10.547, "positions_angstrom": {"Al": [[4.065, 0.008, 9.283], [6.509, 0.459, 3.669], [1.842, 5.874, 6.758], [10.449, 9.368, 2.59], [3.972, 1.457, 3.781], [6.871, 9.079, 8.334]], "O": [[3.806, 4.669, 10.209], [3.12, 0.252, 2.857], [4.517, 7.033, 10.039], [8.018, 7.043, 2.571], [10.214, 2.713, 3.884], [4.127, 8.843, 1.323], [9.731, 5.464, 10.366], [6.806, 9.414, 3.114], [7.806, 5.447, 6.962], [0.901, 1.941, 1.715], [5.277, 5.422, 8.09], [7.285, 1.788, 0.536], [5.435, 1.449, 2.559], [1.346, 7.08, 0.16], [2.75, 8.287, 3.526], [1.963, 2.328, 6.999], [0.152, 0.761, 8.247], [2.041, 2.048, 4.284], [4.207, 5.18, 2.412], [0.312, 0.155, 3.547], [4.67, 1.14, 10.491], [1.762, 2.264, 9.735], [10.068, 9.088, 7.036], [7.098, 7.357, 8.536], [2.241, 4.572, 5.628], [10.393, 3.338, 8.273], [5.157, 0.515, 4.907], [3.22, 2.911, 1.457], [4.142, 6.724, 5.167], [3.634, 9.244, 5.848], [0.069, 9.131, 9.67], [8.24, 3.768, 2.512], [6.61, 8.139, 0.826], [1.444, 9.223, 1.498], [4.245, 0.486, 7.608], [6.403, 5.319, 4.669], [8.28, 3.59, 5.219], [10.202, 8.055, 3.797], [0.122, 6.027, 7.143], [7.511, 4.773, 9.332], [6.198, 9.487, 6.775], [2.681, 9.474, 9.723], [5.667, 3.509, 0.96], [9.063, 6.046, 4.729], [4.064, 2.916, 4.98], [5.429, 9.356, 9.476], [2.764, 6.001, 8.186], [8.3, 9.979, 8.719], [10.503, 6.024, 2.272], [7.892, 1.412, 3.883], [1.322, 4.434, 0.757], [9.018, 9.237, 1.636], [1.762, 7.381, 5.775]], "Sc": [[7.764, 3.715, 0.61], [4.509, 5.011, 4.372], [10.293, 7.606, 5.901], [9.517, 5.012, 8.425]], "Si": [[5.162, 8.314, 0.187], [8.596, 2.84, 3.798], [2.504, 2.979, 5.611], [9.425, 6.705, 3.242], [0.462, 5.8, 0.717], [5.729, 1.799, 0.931], [0.924, 2.161, 8.301], [1.756, 2.877, 0.706], [7.611, 8.548, 2.036], [4.182, 4.207, 1.158], [4.842, 10.218, 6.349], [0.725, 1.665, 3.319], [2.957, 9.324, 2.327], [9.875, 9.908, 8.417], [3.138, 7.942, 5.068], [1.429, 8.71, 10.387], [4.041, 5.807, 9.102], [7.805, 5.103, 5.344], [6.825, 5.814, 8.274]]}}, "structure_relaxed_by_dft": {"cubic_cell_side_angstrom": 10.547, "positions_angstrom": {"Al": [[4.072, 0.006, 9.286], [6.52, 0.45, 3.678], [1.826, 5.88, 6.76], [10.447, 9.365, 2.586], [3.982, 1.453, 3.805], [6.897, 9.086, 8.344]], "O": [[3.778, 4.69, 10.213], [3.143, 0.234, 2.883], [4.524, 7.048, 10.037], [8.003, 7.044, 2.587], [10.215, 2.715, 3.875], [4.164, 8.864, 1.333], [9.742, 5.555, 10.297], [6.789, 9.416, 3.087], [7.8, 5.447, 6.943], [0.901, 1.93, 1.716], [5.271, 5.446, 8.093], [7.256, 1.797, 0.567], [5.428, 1.462, 2.588], [1.386, 7.073, 0.165], [2.775, 8.254, 3.515], [1.976, 2.318, 6.993], [0.165, 0.744, 8.245], [2.038, 2.036, 4.287], [4.178, 5.195, 2.43], [0.307, 0.151, 3.551], [4.644, 1.122, 10.523], [1.782, 2.228, 9.739], [10.024, 9.052, 7.067], [7.13, 7.357, 8.512], [2.236, 4.57, 5.64], [10.436, 3.348, 8.302], [5.172, 0.519, 4.927], [3.196, 2.945, 1.456], [4.116, 6.703, 5.22], [3.644, 9.245, 5.833], [0.083, 9.108, 9.676], [8.251, 3.743, 2.494], [6.637, 8.131, 0.793], [1.462, 9.227, 1.501], [4.238, 0.48, 7.611], [6.416, 5.317, 4.64], [8.274, 3.578, 5.205], [10.197, 8.047, 3.787], [0.103, 6.041, 7.129], [7.515, 4.773, 9.325], [6.208, 9.477, 6.784], [2.699, 9.458, 9.711], [5.621, 3.507, 0.977], [9.067, 6.038, 4.715], [4.056, 2.938, 4.968], [5.45, 9.377, 9.481], [2.751, 6.021, 8.192], [8.308, 10.009, 8.757], [10.481, 6.026, 2.234], [7.917, 1.39, 3.858], [1.265, 4.405, 0.713], [9.022, 9.228, 1.633], [1.753, 7.4, 5.783]], "Sc": [[7.707, 3.711, 0.623], [4.526, 5.033, 4.382], [10.286, 7.622, 5.904], [9.515, 5.005, 8.413]], "Si": [[5.176, 8.33, 0.18], [8.6, 2.827, 3.791], [2.501, 2.985, 5.604], [9.42, 6.701, 3.235], [0.457, 5.807, 0.688], [5.693, 1.807, 0.958], [0.944, 2.15, 8.301], [1.749, 2.863, 0.698], [7.611, 8.54, 2.023], [4.156, 4.242, 1.167], [4.851, 10.207, 6.359], [0.724, 1.658, 3.32], [2.978, 9.319, 2.328], [9.874, 9.897, 8.44], [3.135, 7.934, 5.069], [1.453, 8.699, 10.389], [4.036, 5.828, 9.096], [7.807, 5.098, 5.332], [6.831, 5.813, 8.272]]}}, "run_times": ["a learned potential's quench at 7 K/ps in LAMMPS, 4 melts to a run, 4 runs (398 to 403 atoms): 3,181 to 3,207 s each on 4 vCPUs (AMD EPYC).", "a learned potential's quench of 6 small cells in LAMMPS (82 atoms): 179 s on 4 vCPUs (AMD EPYC).", "r²SCAN relaxation, 6 runs (77 to 82 atoms): 23 to 126 s each on 16 vCPUs (AMD EPYC, Intel Xeon).", "r²SCAN single point, 6 runs (77 to 82 atoms): 11 to 28 s each on 16 vCPUs (Intel Xeon).", "HSE06 single point, 6 runs (77 to 82 atoms): 21 to 34 s each on 16 vCPUs (Intel Xeon)."]}